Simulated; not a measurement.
{"formula": "CsMoSbO6", "space_group": "Ima2", "property": "effective masses", "method": {"name": "r²SCAN without spin–orbit coupling or phonons, as the bare bands' conductivity masses, averaged over each edge's carriers at 300 K", "program": "The DFT code and BoltzTraP2 26.3.1"}, "notes": ["A carrier's mass is the harmonic mean over directions.", "The distance to the next band is the least at one k-point, among the states within 0.1 eV of the edge.", "Coordinates of k are in the reciprocal axes of the conventional cell.", "The remaining notes are on the crystal's structure and ground state.", "The gap in r²SCAN is typically 20 to 30% too narrow, by our tests."], "caution": "Some of these results are doubtful; see the notes after them.", "values": {"electron_mass_mₑ": 4.9, "electron_masses_by_direction_mₑ": {"along c": 3.0, "along b": 5.8, "along a": 9.0}, "electron_density_of_states_mass_mₑ": 6.4, "effective_density_of_conduction_states_at_300_K_per_cm3": 4e+20, "conduction_bottom_at": "zone-boundary point k = (0.5, 0.5, 0)", "distance_to_the_next_conduction_band_eV": 0.23, "hole_mass_mₑ": 3.0, "hole_masses_by_direction_mₑ": {"along b": 2.5, "along a": 2.5, "along c": 4.9}, "hole_density_of_states_mass_mₑ": 4.4, "effective_density_of_valence_states_at_300_K_per_cm3": 2.3e+20, "valence_top_at": "near k = (0.55, 0, 0)", "distance_to_the_next_valence_band_eV": 0.05}, "structure": {"cell": {"a": 7.192, "b": 10.185, "c": 7.553}, "sites": [["Cs", "4b", 0.25, 0.1291, 0], ["Mo", "4b", 0.25, 0.7381, 0.2644], ["Sb", "4a", 0, 0, 0.4785], ["O", "4b", 0.25, 0.0745, 0.4772], ["O", "4b", 0.25, 0.6802, 0.481], ["O", "8c", 0.0651, 0.6279, 0.167], ["O", "8c", 0.0649, 0.6307, 0.7937]], "relaxed_in": "r²SCAN", "starting_structure": "a guess, made by putting other elements into another crystal's structure, and relaxing or resizing it with learned potentials"}, "ground_state": {"method": "r²SCAN", "program": "dft", "energy_above_hull_meV_per_atom": 0, "magnetic_order": "none"}, "notes_on_the_results": {"on_the_method": {"known_error": "We have no test on bands as narrow as its electrons', whose masses depend strongly on the functional, and whose real carriers often hop as small polarons, while in our tests the holes' masses of nine semiconductors were 13% off HSE06's."}}, "run_times": {"this_property": ["r²SCAN single point with band energies, 5 runs (18 atoms, 45 k-points): from 19 s (bands at 38 k-points) to 58 s (bands at 320 k-points) on 16 vCPUs, summing to 2.5 min.", "r²SCAN single point with band energies (18 atoms, 45 k-points, bands at 1 k-point): 19 s on 4 vCPUs (Intel Xeon).", "BoltzTraP2, band interpolation and Boltzmann transport (18 atoms, 10 bands, 494 irreducible k-points): 10 s on 4 vCPUs (AMD EPYC).", "Together these used 43 vCPU-minutes."]}}